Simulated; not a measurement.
{"material": "P4₂/mnm MgSb₂O₆(100) on P4₂/mnm SnO₂(100)", "family": "junctions of semiconductors and insulators", "design": {"substrate": "SnO2", "film": "MgSb2O6", "fit": 1}, "method": "One abrupt interface between two stoichiometric slabs in vacuum, at 0 K, with the film strained to the substrate. Indices are on the axes of each space group's standard setting. Each crystal was relaxed beforehand in r²SCAN+rVV10 in VASP. The learned potential PET-MAD ranked its faces and endings, and with D3 chose the arrangement, and but for magnetic metals and some other magnets set the film's thinning and inner displacements and each slab's far face, which DFT holds as they are. r²SCAN+rVV10 in our DFT code (PAW, 480 eV, dipole correction) relaxed up to 6 Å on each side of the interface, and the same atoms of each slab alone, for up to three pairs of endings. The values are those of the pair with the highest work of separation less the cost of its two cuts, which is the potential's less what the bare slabs gain in DFT. Band edges are those of the unstrained bulk crystals in HSE06, plus any spin–orbit shift from r²SCAN in VASP, lined up by the atoms' potentials in each slab's middle, and followed to the interface along any field there.", "check_against_measurements": {"summary": "The valence offsets were compared with published measurements on 103 pairs, whatever face was measured, and the conduction offsets on 40, many of them derived from measured gaps. They were 0.91 and 0.93 eV off (root mean square). Half of the valence offsets were within 0.38 eV, but 19 missed by over 1 eV, and the worst by 3.9 eV. Sorted afterwards, those with a face that is said to be made neutral by a partly filled plane, or with a warning of a field, did no better than predicting no change, and those with a gap of over 6 eV were about 1.2 eV off. The work and the dipole are unchecked. About a fifth of the library was added after this comparison: most of its magnets, ordered alloys and semimetals, every crystal of over 24 atoms, and those with Pr, Nd or a noble gas.", "properties": {"valence offset": {"bar": "missed, with a mean error in a change of 0.92 eV, against a bar of 0.35 and 1.76 for predicting no change", "least_change_taken_as_resolved": "0.95 eV"}, "conduction offset": {"bar": "missed, with a mean error in a change of 0.70 eV, against a bar of 0.35 and 1.42 for predicting no change", "least_change_taken_as_resolved": "0.95 eV"}}}, "warnings": ["Nothing tests how far the two crystals would react in time, or whether this interface could be grown. Other faces, endings or oxygen contents can give very different values."], "substrate": {"formula": "SnO2", "space_group": "P4_2/mnm", "lattice_lengths_A": [4.752, 4.752, 3.205], "face": "(100)", "cells_in_the_ending": 1, "outer_planes_before_relaxing": "O, Sn at 0.9 Å, O at 1.8 Å, O at 2.4 Å", "on_the_relaxed_bare_face": "each element's outermost atom lies at a depth of 0.0 Å for O and 1.0 Å for Sn", "hse06_gap_eV": 2.85, "r2scan_rvv10_gap_without_spin_orbit_coupling_eV": 1.75, "spin_orbit_coupling_included": true, "bare_ionisation_energy_eV": 9.28, "bare_electron_affinity_eV": 6.43}, "film": {"formula": "MgSb2O6", "space_group": "P4_2/mnm", "lattice_lengths_A": [4.65, 4.65, 9.254], "face": "(100)", "cells_in_the_ending": 1, "outer_planes_before_relaxing": "O₃, MgSb₂ at 0.9 Å, O₃ at 1.8 Å, O₃ at 2.3 Å", "on_the_relaxed_bare_face": "each element's outermost atom lies at a depth of 0.0 Å for O, 0.9 Å for Mg and 1.1 Å for Sb", "note": "The lattice lengths are the unstrained crystal's, and the bare levels the strained film's.", "hse06_gap_eV": 3.27, "r2scan_rvv10_gap_without_spin_orbit_coupling_eV": 2.16, "spin_orbit_coupling_included": true, "bare_ionisation_energy_eV": 9.4, "bare_electron_affinity_eV": 6.13}, "fit": "1 cell of MgSb₂O₆(100) on 3 of SnO₂(100), with [010] along [010], in 45.7 Å² and 144 atoms; the film is strained by +3.9% and +2.2% in the plane and −3.0% along its normal", "values": {"valence_offset_eV": -0.12, "conduction_offset_eV": 0.3, "work_of_separation_J_per_m2": 3.3, "shortest_distance_across_A": 2.0, "interface_dipole_eV": 0.0, "alignment": "between types I and II, as the two valence edges are nearly level"}, "standard_errors": {}, "definitions": {"valence_offset_eV": "The film's valence edge less the substrate's.", "conduction_offset_eV": "The film's conduction edge less the substrate's.", "work_of_separation_J_per_m2": "The energy to part the interface into two relaxed slabs, with the film still strained.", "shortest_distance_across_A": "The shortest distance between an atom of the substrate and one of the film.", "interface_dipole_eV": "How far joining raises the film's levels against the substrate's, from where a common vacuum level puts them."}, "search": ["the learned potential PET-MAD, with D3's dispersion, relaxed 32 placings, and has a work of separation of 3.19 J/m² for this one", "SnO₂ ends, before relaxing and in one cell of its face, in O, Sn at 0.9 Å, O at 1.8 Å, O at 2.4 Å", "MgSb₂O₆ ends, before relaxing and in one cell of its face, in O₃, MgSb₂ at 0.9 Å, O₃ at 1.8 Å, O₃ at 2.3 Å"], "other_endings": [], "bonding": "shortest distance across 2.00 Å (Sb–O, the film's atom first); contacts within 1.17 times their covalent radii and 0.7 Å of both atoms' shortest: Sb–O 4.4 per nm² at 2.00 Å, Mg–O 2.2 per nm² at 2.00 Å, O–Sn 6.6 per nm² at 2.05–2.09 Å", "structure": {"cell_A": [[0.0, 4.752, 0.0], [-9.614, 0.0, 0.0], [0.0, 0.0, 50.4]], "symbols": "O Sn O O Sn O O Sn O O Sn O O Sn O O Sn O O Sn O O Sn O O Sn O O Sn O O Sn O O Sn O O Sn O O Sn O O Sn O O Sn O O Sn O O Sn O O Sn O O Sn O O Sn O O Sn O O Sn O O Sn O O O O Mg Sb Sb O O O O O O Mg Sb Sb O O O O O O Mg Sb Sb O O O O O O Mg Sb Sb O O O O O O Mg Sb Sb O O O O O O Mg Sb Sb O O O O O O Mg Sb Sb O O O O O O Mg Sb Sb O O O", "substrate_atoms": 72, "positions_from_the_learned_potential_A": [[-6.41, 1.73, 6.75], [-4.81, 2.32, 7.78], [-6.41, 3.43, 8.64], [-4.81, 0.97, 9.3], [-6.41, 0.01, 10.18], [-4.81, 3.82, 11.09], [-6.41, 1.45, 11.64], [-4.81, 2.38, 12.55], [-6.41, 3.3, 13.48], [-4.81, 0.92, 14.01], [-6.41, 0.0, 14.93], [-4.81, 3.83, 15.85], [-6.41, 1.45, 16.38], [-4.81, 2.38, 17.31], [-6.41, 3.3, 18.23], [-4.81, 0.92, 18.76], [-6.41, 0.0, 19.68], [-4.81, 3.84, 20.6], [-6.4, 1.46, 21.12], [-4.81, 2.4, 22.06], [-6.42, 3.3, 22.97], [-4.81, 0.96, 23.49], [-6.38, 0.01, 24.44], [-4.81, 3.89, 25.34], [-3.21, 1.73, 6.75], [-1.6, 2.32, 7.78], [-3.2, 3.43, 8.64], [-1.6, 0.97, 9.3], [-3.21, 0.01, 10.18], [-1.6, 3.82, 11.09], [-3.2, 1.45, 11.64], [-1.6, 2.38, 12.55], [-3.2, 3.3, 13.48], [-1.6, 0.92, 14.01], [-3.2, 0.0, 14.93], [-1.6, 3.83, 15.85], [-3.2, 1.45, 16.38], [-1.6, 2.38, 17.31], [-3.2, 3.3, 18.23], [-1.6, 0.92, 18.76], [-3.2, 0.0, 19.68], [-1.6, 3.83, 20.6], [-3.21, 1.46, 21.12], [-1.61, 2.37, 22.04], [-3.19, 3.3, 22.98], [-1.6, 0.89, 23.49], [-3.23, 0.01, 24.44], [-1.57, 3.81, 25.36], [-0.0, 1.73, 6.75], [-8.01, 2.32, 7.78], [-9.61, 3.43, 8.64], [-8.01, 0.97, 9.3], [-0.0, 0.01, 10.18], [-8.01, 3.82, 11.09], [-9.61, 1.45, 11.64], [-8.01, 2.38, 12.55], [0.0, 3.3, 13.48], [-8.01, 0.92, 14.01], [0.0, 0.0, 14.93], [-8.01, 3.83, 15.85], [0.0, 1.45, 16.38], [-8.01, 2.38, 17.31], [0.0, 3.3, 18.23], [-8.01, 0.92, 18.76], [0.0, 0.0, 19.68], [-8.01, 3.83, 20.6], [-0.0, 1.45, 21.13], [-8.0, 2.37, 22.04], [-9.61, 3.25, 22.98], [-8.01, 0.89, 23.49], [-9.61, 4.73, 24.37], [-8.04, 3.81, 25.36], [-7.84, 4.19, 43.65], [-1.77, 4.19, 43.65], [-4.81, 3.97, 43.54], [-0.0, 4.68, 42.72], [-3.21, 4.68, 42.56], [-6.41, 4.68, 42.56], [-4.81, 1.0, 41.8], [-1.69, 1.06, 41.73], [-7.92, 1.06, 41.73], [-6.44, 3.33, 41.16], [-3.18, 3.33, 41.16], [-9.61, 3.31, 41.21], [-4.81, 2.37, 40.27], [-8.02, 2.4, 40.3], [-1.59, 2.4, 40.3], [-0.0, 1.53, 39.42], [-3.14, 1.47, 39.39], [-6.47, 1.47, 39.39], [-7.95, 3.86, 38.95], [-1.66, 3.86, 38.95], [-4.81, 3.9, 38.92], [-0.0, 0.02, 38.03], [-3.21, 0.02, 38.03], [-6.41, 0.02, 38.03], [-4.81, 0.89, 37.14], [-1.66, 0.93, 37.12], [-7.95, 0.93, 37.12], [-6.47, 3.31, 36.69], [-3.14, 3.31, 36.69], [-0.0, 3.26, 36.66], [-4.81, 2.39, 35.78], [-8.02, 2.39, 35.78], [-1.6, 2.39, 35.77], [-9.61, 1.53, 34.89], [-3.14, 1.48, 34.86], [-6.47, 1.48, 34.86], [-7.95, 3.86, 34.43], [-1.66, 3.86, 34.43], [-4.8, 3.9, 34.41], [-0.0, 0.02, 33.52], [-3.21, 0.02, 33.52], [-6.41, 0.02, 33.52], [-4.81, 0.89, 32.63], [-1.66, 0.93, 32.61], [-7.95, 0.93, 32.61], [-6.47, 3.31, 32.18], [-3.14, 3.31, 32.18], [-0.0, 3.26, 32.15], [-4.81, 2.39, 31.27], [-8.02, 2.39, 31.27], [-1.6, 2.39, 31.26], [-9.61, 1.52, 30.38], [-3.14, 1.48, 30.35], [-6.47, 1.48, 30.35], [-7.95, 3.85, 29.92], [-1.67, 3.85, 29.92], [-4.81, 3.9, 29.89], [-0.0, 4.75, 29.02], [-3.21, 0.02, 29.0], [-6.4, 0.03, 29.0], [-4.81, 0.91, 28.11], [-1.65, 0.92, 28.11], [-7.97, 0.93, 28.11], [-6.48, 3.33, 27.64], [-3.13, 3.33, 27.64], [-9.61, 3.21, 27.62], [-4.81, 2.41, 26.67], [-7.99, 2.37, 26.75], [-1.62, 2.37, 26.75], [-9.61, 1.46, 25.85], [-3.11, 1.51, 25.83], [-6.51, 1.51, 25.83]], "relaxed_positions_A": [[-6.41, 1.73, 6.75], [-4.81, 2.32, 7.78], [-6.41, 3.43, 8.64], [-4.81, 0.97, 9.3], [-6.41, 0.01, 10.18], [-4.81, 3.82, 11.09], [-6.41, 1.45, 11.64], [-4.81, 2.38, 12.55], [-6.41, 3.3, 13.48], [-4.81, 0.92, 14.01], [-6.41, 0.0, 14.93], [-4.81, 3.83, 15.85], [-6.41, 1.45, 16.38], [-4.81, 2.38, 17.31], [-6.41, 3.3, 18.23], [-4.81, 0.92, 18.76], [-6.41, 0.0, 19.68], [-4.81, 3.83, 20.6], [-6.4, 1.46, 21.12], [-4.81, 2.4, 22.06], [-6.43, 3.31, 22.97], [-4.81, 0.96, 23.49], [-6.39, 0.01, 24.44], [-4.81, 3.89, 25.34], [-3.21, 1.73, 6.75], [-1.6, 2.32, 7.78], [-3.2, 3.43, 8.64], [-1.6, 0.97, 9.3], [-3.21, 0.01, 10.18], [-1.6, 3.82, 11.09], [-3.2, 1.45, 11.64], [-1.6, 2.38, 12.55], [-3.2, 3.3, 13.48], [-1.6, 0.92, 14.01], [-3.2, 0.0, 14.93], [-1.6, 3.83, 15.85], [-3.2, 1.45, 16.38], [-1.6, 2.38, 17.31], [-3.2, 3.3, 18.23], [-1.6, 0.92, 18.76], [-3.2, 0.0, 19.68], [-1.6, 3.83, 20.6], [-3.21, 1.46, 21.12], [-1.61, 2.36, 22.04], [-3.19, 3.31, 22.97], [-1.6, 0.89, 23.49], [-3.23, 0.01, 24.44], [-1.57, 3.8, 25.36], [-0.0, 1.73, 6.75], [-8.01, 2.32, 7.78], [-9.61, 3.43, 8.64], [-8.01, 0.97, 9.3], [-0.0, 0.01, 10.18], [-8.01, 3.82, 11.09], [-9.61, 1.45, 11.64], [-8.01, 2.38, 12.55], [0.0, 3.3, 13.48], [-8.01, 0.92, 14.01], [0.0, 0.0, 14.93], [-8.01, 3.83, 15.85], [0.0, 1.45, 16.38], [-8.01, 2.38, 17.31], [0.0, 3.3, 18.23], [-8.01, 0.92, 18.76], [0.0, 0.0, 19.68], [-8.01, 3.83, 20.6], [0.0, 1.45, 21.13], [-8.0, 2.36, 22.04], [-9.61, 3.26, 22.98], [-8.01, 0.89, 23.49], [-9.61, 4.74, 24.37], [-8.04, 3.8, 25.36], [-7.84, 4.19, 43.64], [-1.77, 4.19, 43.64], [-4.81, 3.97, 43.53], [-0.0, 4.68, 42.71], [-3.21, 4.68, 42.55], [-6.41, 4.68, 42.55], [-4.81, 0.99, 41.79], [-1.69, 1.06, 41.72], [-7.92, 1.06, 41.72], [-6.44, 3.33, 41.15], [-3.18, 3.33, 41.15], [-9.61, 3.31, 41.2], [-4.81, 2.37, 40.26], [-8.02, 2.4, 40.29], [-1.59, 2.4, 40.29], [0.0, 1.53, 39.41], [-3.14, 1.47, 39.38], [-6.47, 1.47, 39.38], [-7.95, 3.86, 38.94], [-1.66, 3.86, 38.94], [-4.81, 3.9, 38.91], [0.0, 0.02, 38.02], [-3.21, 0.02, 38.02], [-6.41, 0.02, 38.02], [-4.81, 0.89, 37.13], [-1.66, 0.93, 37.11], [-7.95, 0.93, 37.11], [-6.47, 3.31, 36.68], [-3.14, 3.31, 36.68], [-0.0, 3.26, 36.65], [-4.81, 2.39, 35.77], [-8.01, 2.39, 35.77], [-1.6, 2.39, 35.76], [-9.61, 1.53, 34.88], [-3.14, 1.48, 34.85], [-6.47, 1.48, 34.85], [-7.95, 3.86, 34.42], [-1.66, 3.86, 34.42], [-4.8, 3.9, 34.4], [0.0, 0.02, 33.51], [-3.21, 0.02, 33.51], [-6.41, 0.02, 33.51], [-4.81, 0.89, 32.62], [-1.66, 0.93, 32.6], [-7.95, 0.93, 32.6], [-6.47, 3.31, 32.17], [-3.14, 3.31, 32.17], [-0.0, 3.26, 32.14], [-4.81, 2.39, 31.26], [-8.01, 2.39, 31.26], [-1.6, 2.39, 31.25], [-9.61, 1.52, 30.37], [-3.14, 1.48, 30.34], [-6.47, 1.48, 30.34], [-7.94, 3.85, 29.91], [-1.67, 3.85, 29.91], [-4.81, 3.9, 29.88], [0.0, 4.75, 29.01], [-3.21, 0.02, 29.0], [-6.4, 0.02, 29.0], [-4.81, 0.91, 28.11], [-1.65, 0.93, 28.1], [-7.96, 0.93, 28.1], [-6.49, 3.34, 27.64], [-3.13, 3.34, 27.64], [-9.61, 3.21, 27.61], [-4.81, 2.4, 26.68], [-7.99, 2.37, 26.75], [-1.62, 2.37, 26.75], [-9.61, 1.46, 25.85], [-3.1, 1.51, 25.82], [-6.51, 1.51, 25.82]], "largest_force_eV_per_A": 0.055}, "run_times": ["structure search with the learned potential PET-MAD and D3 (144 atoms): 246 s on 16 vCPUs (Intel Xeon).", "r²SCAN+rVV10 potentials and edges of a bulk crystal in our DFT code, 2 runs (6 to 18 atoms): 6 to 7 s each on 16 vCPUs (AMD EPYC, Intel Xeon).", "HSE06 band edges of a bulk crystal in our DFT code, 2 runs (6 to 18 atoms): 5 to 8 s each on 16 vCPUs (AMD EPYC).", "r²SCAN+rVV10 relaxation of a slab in our DFT code, 3 runs (72 to 144 atoms): 39 to 125 s each on 16 vCPUs (AMD EPYC, Intel Xeon).", "r²SCAN+rVV10 single point of a slab in our DFT code, 3 runs (72 to 144 atoms): 69 to 183 s each on 16 vCPUs (AMD EPYC, Intel Xeon)."]}